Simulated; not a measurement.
{"formula": "LaMo6Te8", "space_group": "R-3", "property": "plasma frequency and Fermi velocity", "method": {"name": "r²SCAN+rVV10", "program": "The DFT code and BoltzTraP2 26.3.1", "known_error": "In our tests on 28 metals, its plasma frequencies missed the measured ones by 13% in the median and were mostly too high, most of all in the magnets Fe and FeSn, at 1.7 and 2.6 times the measured."}, "notes": ["BoltzTraP2 interpolated the bands from 250 irreducible k-points. The sums over the Fermi surface are at 300 K, without spin–orbit coupling. The plasma frequency is Drude's, unscreened. All electrons are taken to have one mean free path λ, which isn't calculated. Correlations that make electrons heavier are left out."], "structure": {"cell": {"a": 10.09, "c": 12.818}, "sites": [["La", "3a", 0, 0, 0], ["Mo", "18f", 0.0113, 0.1593, 0.4132], ["Te", "6c", 0, 0, 0.2417], ["Te", "18f", 0.0032, 0.6385, 0.7495]], "relaxed_in": "r²SCAN+rVV10", "starting_structure": "a guess, made by putting other elements into another crystal's structure, and relaxing or resizing it with learned potentials"}, "values": {"plasma_frequency_eV": 1.19, "rms_fermi_velocity_1e5_m_per_s": 1.31, "resistivity_times_mean_free_path_1e-16_ohm_m2": 51.5, "lowest_plasma_frequency_eV": 1.16, "highest_plasma_frequency_eV": 1.26, "resistivity_times_mean_free_path_along_best_axis_1e-16_ohm_m2": 46.8, "resistivity_times_mean_free_path_along_worst_axis_1e-16_ohm_m2": 54.3}, "ground_state": {"method": "r²SCAN+rVV10", "program": "dft", "energy_above_hull_meV_per_atom": 27, "magnetic_order": "none"}, "notes_on_the_results": {"notes": ["The plasma frequency is 1.16 eV in the ab plane and 1.26 along c, with a root mean square of 1.19. On their own k-mesh, these sums have 0.80 states per eV and atom at the Fermi level.", "The resistivity times λ is 54.3 × 10⁻¹⁶ Ω m² in the ab plane and 46.8 along c, with a harmonic mean of 51.5.", "The remaining notes are on the crystal's structure and ground state.", "The ground state's Fermi level lies about 0.2 eV below a gap of about 0.5 eV, with 1 hole between them for every 15 atoms."]}, "run_times": {"this_property": ["r²SCAN+rVV10 single point with band energies, 5 runs (15 atoms, 128 k-points): from 13 s (bands at 112 k-points) to 61 s (bands at 320 k-points) on 16 vCPUs, summing to 3.3 min.", "BoltzTraP2, band interpolation and Boltzmann transport, 3 runs (15 atoms, 2 bands): from 2 s (250 irreducible k-points) to 3 s (112 irreducible k-points) on 4 vCPUs (Intel Xeon), summing to 8 s.", "Together these used 53 vCPU-minutes."]}}